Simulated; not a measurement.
{"series": "OH replaced by X (0.9 per nm², or 1/4 for each (1×1) cell of the unreconstructed face), on hydroxylated monoclinic HfO₂(001), with 7.6 bridging OH per nm²", "what_changes": "the halogen X", "about": "These values are gathered from the members' own records, and the series may have further members that aren't given here. A pair of members is compared in the methods that have both. The methods disagree on it if two put it in opposite orders, each by more than any stated margin, and it's otherwise too close to tell if one is within that margin. Signs are counted likewise. A percentage is null where the mean size is within the margin. Agreement between methods doesn't show that they're right.", "quantities": [{"quantity": "the mean energy of OH(surface) + HX(g) → X(surface) + H₂O(g), in eV", "methods_and_checks": ["r²SCAN+rVV10, on the lowest structures that a search on learned potentials and DFT's relaxations found. A mean or a change counts from the starting surface. RPBE, rev-vdW-DF2 and HSE06 are single points on the r²SCAN+rVV10 structures and lattice, and of those only rev-vdW-DF2 has dispersion. The cell keeps the untreated lattice, so a modified layer can be strained. Energies have no zero-point, thermal or spin–orbit terms, and none is a barrier. These values haven't been checked against measurements."], "members": [{"member": "F", "note": "The added atoms lie on the surface, and break none of its back bonds.", "r²SCAN+rVV10": -0.46, "RPBE": -0.57, "rev-vdW-DF2": -0.43, "HSE06": -0.49}, {"member": "Cl", "note": "The added atoms lie on the surface, and break none of its back bonds.", "r²SCAN+rVV10": 0.08, "RPBE": 0.12, "rev-vdW-DF2": 0.08, "HSE06": 0.08}, {"member": "Br", "note": "The added atoms lie on the surface, and break none of its back bonds.", "r²SCAN+rVV10": -0.01, "RPBE": -0.23, "rev-vdW-DF2": -0.06, "HSE06": -0.07}], "agreement": {"margin": 0.03, "all methods": {"on_each_member's_sign": {"agree": 2, "disagree": 0, "too_close_to_tell": 1}, "on_each_pair's_order": {"agree": 3, "disagree": 0}}, "RPBE against r²SCAN+rVV10": {"on_each_member's_sign": {"agree": 2, "disagree": 0, "too_close_to_tell": 1}, "on_each_pair's_order": {"agree": 3, "disagree": 0}, "mean_difference": -0.0967, "mean_absolute_difference_as_percent_of_the_mean_size": 67.3, "mean_absolute_difference_in_changes_between_members_as_percent_of_their_mean_size": 48.1}, "rev-vdW-DF2 against r²SCAN+rVV10": {"on_each_member's_sign": {"agree": 2, "disagree": 0, "too_close_to_tell": 1}, "on_each_pair's_order": {"agree": 3, "disagree": 0}, "mean_difference": -0.00667, "mean_absolute_difference_as_percent_of_the_mean_size": 14.5, "mean_absolute_difference_in_changes_between_members_as_percent_of_their_mean_size": 14.8}, "HSE06 against r²SCAN+rVV10": {"on_each_member's_sign": {"agree": 2, "disagree": 0, "too_close_to_tell": 1}, "on_each_pair's_order": {"agree": 3, "disagree": 0}, "mean_difference": -0.03, "mean_absolute_difference_as_percent_of_the_mean_size": 16.4, "mean_absolute_difference_in_changes_between_members_as_percent_of_their_mean_size": 11.1}}}, {"quantity": "the rise of the vacuum level over the slab's inside, in eV", "methods_and_checks": ["r²SCAN+rVV10, on the lowest structures that a search on learned potentials and DFT's relaxations found. A mean or a change counts from the starting surface. RPBE, rev-vdW-DF2 and HSE06 are single points on the r²SCAN+rVV10 structures and lattice, and of those only rev-vdW-DF2 has dispersion. The cell keeps the untreated lattice, so a modified layer can be strained. Energies have no zero-point, thermal or spin–orbit terms, and none is a barrier. These values haven't been checked against measurements."], "members": [{"member": "F", "r²SCAN+rVV10": 0.16, "RPBE": 0.15, "rev-vdW-DF2": 0.15, "HSE06": 0.17}, {"member": "Cl", "r²SCAN+rVV10": 0.34, "RPBE": 0.34, "rev-vdW-DF2": 0.32, "HSE06": 0.34}, {"member": "Br", "r²SCAN+rVV10": 0.25, "RPBE": 0.26, "rev-vdW-DF2": 0.23, "HSE06": 0.24}], "agreement": {"margin": 0.03, "all methods": {"on_each_member's_sign": {"agree": 3, "disagree": 0}, "on_each_pair's_order": {"agree": 3, "disagree": 0}}, "RPBE against r²SCAN+rVV10": {"on_each_member's_sign": {"agree": 3, "disagree": 0}, "on_each_pair's_order": {"agree": 3, "disagree": 0}, "mean_difference": 0.0, "mean_absolute_difference_as_percent_of_the_mean_size": 2.7, "mean_absolute_difference_in_changes_between_members_as_percent_of_their_mean_size": 11.1}, "rev-vdW-DF2 against r²SCAN+rVV10": {"on_each_member's_sign": {"agree": 3, "disagree": 0}, "on_each_pair's_order": {"agree": 3, "disagree": 0}, "mean_difference": -0.0167, "mean_absolute_difference_as_percent_of_the_mean_size": 6.7, "mean_absolute_difference_in_changes_between_members_as_percent_of_their_mean_size": 5.6}, "HSE06 against r²SCAN+rVV10": {"on_each_member's_sign": {"agree": 3, "disagree": 0}, "on_each_pair's_order": {"agree": 3, "disagree": 0}, "mean_difference": 0.0, "mean_absolute_difference_as_percent_of_the_mean_size": 2.7, "mean_absolute_difference_in_changes_between_members_as_percent_of_their_mean_size": 11.1}}}]}